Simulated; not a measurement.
{"series": "Ordered monolayers: R = phenyl; bare WC(0001), ending in W; 3.90 molecules per nm²", "what_changes": "the head", "about": "These values are gathered from the members' own records, and the series may have further members that aren't given here. A pair of members is compared in the methods that have both. The methods disagree on it if two put it in opposite orders, each by more than any stated margin, and it's otherwise too close to tell if one is within that margin. Signs are counted likewise. A percentage is null where the mean size is within the margin. Agreement between methods doesn't show that they're right.", "quantities": [{"quantity": "the energy of the equation, per molecule, in eV", "methods_and_checks": ["Plane-wave PAW DFT in VASP 6.6.1, at 0 K with no vibrations. rev-vdW-DF2 relaxed the structures, and r²SCAN+rVV10, optB88-vdW and BEEF-vdW are single points on those. These calculations missed our marks against measured monolayers, as their changes of work function are off by 69 to 87%, mostly too negative, and their energies are unchecked. A second, harder search of 55 random layers found a packing over 0.1 eV lower for 3 of them, by up to 0.3 eV (16%). It moved their changes of work function, which depend strongly on the packing, by about 0.14 eV (12%) on average, and by up to 1.6 eV."], "members": [{"member": "R–COOH → RCOO* + ½ H₂", "note": "A carboxylate has bent over, and binds through its carbon too, with two single C–O bonds. Its dipole is unlike the upright form's. A ring has leant over, and binds the metal through its own carbons, so its values are unlike an upright layer's, which in BEEF-vdW is often the lower.", "rev-vdW-DF2": -2.8, "r²SCAN+rVV10": -2.85, "optB88-vdW": -2.87, "BEEF-vdW": -1.97}, {"member": "R–NH₂ → RNH₂*", "note": "This layer is overcrowded: in rev-vdW-DF2 that of 3.42 per nm², at -2.23 eV a molecule, is lower even per area. Not every molecule has a bond to the face, going by distances. A ring has leant over, and binds the metal through its own carbons, so its values are unlike an upright layer's, which in BEEF-vdW is often the lower.", "rev-vdW-DF2": -1.89, "r²SCAN+rVV10": -1.97, "optB88-vdW": -1.81, "BEEF-vdW": -1.14}, {"member": "R–PO(OH)₂ → RPO₃H* + ½ H₂", "rev-vdW-DF2": -3.11, "r²SCAN+rVV10": -3.19, "optB88-vdW": -3.32, "BEEF-vdW": -2.5}, {"member": "R–SH → RS* + ½ H₂", "note": "A ring has leant over, and binds the metal through its own carbons, so its values are unlike an upright layer's, which in BEEF-vdW is often the lower.", "rev-vdW-DF2": -3.0, "r²SCAN+rVV10": -3.04, "optB88-vdW": -2.93, "BEEF-vdW": -2.25}], "agreement": {"margin": 0.1, "all methods": {"on_each_member's_sign": {"agree": 4, "disagree": 0}, "on_each_pair's_order": {"agree": 5, "disagree": 0, "too_close_to_tell": 1}}, "r²SCAN+rVV10 against rev-vdW-DF2": {"on_each_member's_sign": {"agree": 4, "disagree": 0}, "on_each_pair's_order": {"agree": 6, "disagree": 0}, "mean_difference": -0.0625, "mean_absolute_difference_as_percent_of_the_mean_size": 2.3, "mean_absolute_difference_in_changes_between_members_as_percent_of_their_mean_size": 3.9}, "optB88-vdW against rev-vdW-DF2": {"on_each_member's_sign": {"agree": 4, "disagree": 0}, "on_each_pair's_order": {"agree": 5, "disagree": 0, "too_close_to_tell": 1}, "mean_difference": -0.0325, "mean_absolute_difference_as_percent_of_the_mean_size": 4.0, "mean_absolute_difference_in_changes_between_members_as_percent_of_their_mean_size": 26.2}, "BEEF-vdW against rev-vdW-DF2": {"on_each_member's_sign": {"agree": 4, "disagree": 0}, "on_each_pair's_order": {"agree": 6, "disagree": 0}, "mean_difference": 0.735, "mean_absolute_difference_as_percent_of_the_mean_size": 27.2, "mean_absolute_difference_in_changes_between_members_as_percent_of_their_mean_size": 17.1}}}, {"quantity": "the change of work function, in eV", "methods_and_checks": ["Plane-wave PAW DFT in VASP 6.6.1, at 0 K with no vibrations. rev-vdW-DF2 relaxed the structures, and r²SCAN+rVV10, optB88-vdW and BEEF-vdW are single points on those. These calculations missed our marks against measured monolayers, as their changes of work function are off by 69 to 87%, mostly too negative, and their energies are unchecked. A second, harder search of 55 random layers found a packing over 0.1 eV lower for 3 of them, by up to 0.3 eV (16%). It moved their changes of work function, which depend strongly on the packing, by about 0.14 eV (12%) on average, and by up to 1.6 eV."], "members": [{"member": "R–COOH → RCOO* + ½ H₂", "note": "A carboxylate has bent over, and binds through its carbon too, with two single C–O bonds. Its dipole is unlike the upright form's. A ring has leant over, and binds the metal through its own carbons, so its values are unlike an upright layer's, which in BEEF-vdW is often the lower.", "rev-vdW-DF2": -1.43, "r²SCAN+rVV10": -1.63, "optB88-vdW": -1.4, "BEEF-vdW": -1.34}, {"member": "R–NH₂ → RNH₂*", "note": "This layer is overcrowded: in rev-vdW-DF2 that of 3.42 per nm², at -2.23 eV a molecule, is lower even per area. Not every molecule has a bond to the face, going by distances. A ring has leant over, and binds the metal through its own carbons, so its values are unlike an upright layer's, which in BEEF-vdW is often the lower.", "rev-vdW-DF2": -1.73, "r²SCAN+rVV10": -2.01, "optB88-vdW": -1.7, "BEEF-vdW": -1.64}, {"member": "R–PO(OH)₂ → RPO₃H* + ½ H₂", "rev-vdW-DF2": -2.84, "r²SCAN+rVV10": -3.02, "optB88-vdW": -2.81, "BEEF-vdW": -2.72}, {"member": "R–SH → RS* + ½ H₂", "note": "A ring has leant over, and binds the metal through its own carbons, so its values are unlike an upright layer's, which in BEEF-vdW is often the lower.", "rev-vdW-DF2": -1.95, "r²SCAN+rVV10": -2.17, "optB88-vdW": -1.9, "BEEF-vdW": -1.85}], "agreement": {"margin": 0.3, "all methods": {"on_each_member's_sign": {"agree": 4, "disagree": 0}, "on_each_pair's_order": {"agree": 4, "disagree": 0, "too_close_to_tell": 2}}, "r²SCAN+rVV10 against rev-vdW-DF2": {"on_each_member's_sign": {"agree": 4, "disagree": 0}, "on_each_pair's_order": {"agree": 4, "disagree": 0, "too_close_to_tell": 2}, "mean_difference": -0.22, "mean_absolute_difference_as_percent_of_the_mean_size": 11.1, "mean_absolute_difference_in_changes_between_members_as_percent_of_their_mean_size": 7.2}, "optB88-vdW against rev-vdW-DF2": {"on_each_member's_sign": {"agree": 4, "disagree": 0}, "on_each_pair's_order": {"agree": 4, "disagree": 0, "too_close_to_tell": 2}, "mean_difference": 0.035, "mean_absolute_difference_as_percent_of_the_mean_size": 1.8, "mean_absolute_difference_in_changes_between_members_as_percent_of_their_mean_size": 1.3}, "BEEF-vdW against rev-vdW-DF2": {"on_each_member's_sign": {"agree": 4, "disagree": 0}, "on_each_pair's_order": {"agree": 4, "disagree": 0, "too_close_to_tell": 2}, "mean_difference": 0.1, "mean_absolute_difference_as_percent_of_the_mean_size": 5.0, "mean_absolute_difference_in_changes_between_members_as_percent_of_their_mean_size": 2.2}}}]}